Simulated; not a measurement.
{"formula": "LaRhF7", "space_group": "P2_1/c", "property": "magnetic ground state among collinear orders", "method": {"name": "r²SCAN", "program": "dft", "known_error": "On insulators without a U in our tests, it told rightly whether a magnet has a net moment or is an antiferromagnet in 124 of 135, missed measured ordered moments by 0.4 μB on average, and gave an order to 9 of 22 that really have none. Its competing phases and elements may have used any of our builds. Put on one zero, their energies agreed within 0.13 meV per atom in nine of ten, but about one magnetic run in fifty ended in another state."}, "notes": ["The moments are spins alone, and a site's is that within a sphere whose radius is about 0.4 of its atom's shortest bond. That holds only a third to three quarters of a 4d or 5d ion's spin.", "A label such as F1 counts that element's sites, in the structure's order."], "caution": "Some of these results are doubtful; see the notes after them.", "structure": {"cell": {"a": 9.253, "b": 5.559, "c": 12.476, "beta": 118.54}, "sites": [["La", "4e", 0.1912, 0.246, 0.2663], ["Rh", "4e", 0.2727, 0.7452, 0.0429], ["F", "4e", 0.0403, 0.7421, 0.9522], ["F", "4e", 0.04, 0.6075, 0.7313], ["F", "4e", 0.2585, 0.5587, 0.1696], ["F", "4e", 0.2689, 0.0299, 0.125], ["F", "4e", 0.2809, 0.0431, 0.4638], ["F", "4e", 0.29, 0.5647, 0.4185], ["F", "4e", 0.4944, 0.2335, 0.3647]], "relaxed_in": "r²SCAN", "starting_structure": "a guess, made by putting other elements into another crystal's structure, and relaxing or resizing it with learned potentials"}, "values": {"magnetic_order": "antiferromagnetic", "kind_of_order_is_decided_in_this_method": true, "net_moment_μB_per_formula_unit": 0.0, "site_moments_μB": {"Rh": [0.58, -0.58], "F1": [0.07, -0.07], "F4": [0.07, -0.07], "F5": [0.05, -0.05], "F7": [0.06, -0.06]}, "list_of_orders": [{"order": "the ground state's order (spins opposed in all of the Rh–Rh pairs at 5.37 Å, all at 5.43 Å, all at 5.53 Å, none at 5.56 Å, all at 5.58 Å and none at 5.60 Å)", "energy_meV_per_magnetic_atom": -1.3}, {"order": "spins opposed in all of the Rh–Rh pairs at 5.37 Å, all at 5.43 Å, none at 5.53 Å, none at 5.56 Å, none at 5.58 Å and none at 5.60 Å", "energy_meV_per_magnetic_atom": -1.1}, {"order": "spins opposed in none of the Rh–Rh pairs at 5.37 Å, all at 5.43 Å, all at 5.53 Å, all at 5.56 Å, none at 5.58 Å and half at 5.60 Å", "energy_meV_per_magnetic_atom": -1.0}, {"order": "spins opposed in none of the Rh–Rh pairs at 5.37 Å, all at 5.43 Å, none at 5.53 Å, all at 5.56 Å, all at 5.58 Å and half at 5.60 Å", "energy_meV_per_magnetic_atom": -0.8}, {"order": "parallel spins", "energy_meV_per_magnetic_atom": 0}]}, "ground_state": {"method": "r²SCAN", "program": "dft", "energy_above_hull_meV_per_atom": 0}, "notes_on_the_results": {"notes": ["By their coarse meshes of k-points, the list's energies can be several meV off.", "Spins are opposed in all of the Rh–Rh pairs at 5.37 Å and in all at 5.43 Å. The spins form alternating (1 0 −1) layers, 4.4 Å apart.", "This is the lowest state found from 14 collinear starts. The list's distances and energies, per Rh, are from rougher runs with fewer k-points, on the structure relaxed from parallel spins. With the full k-points, and relaxed only where that promised a gain, this state lies 1.3 meV per Rh below parallel spins. Relaxing this order promised next to no gain, so its structure is the one to which the parallel start relaxed. The list leaves out further states, from −0.3 up.", "Without a U, the gap in r²SCAN of a compound with moments on an open d shell can be several times too narrow.", "The ground state leaves out spin–orbit coupling, which is strong on Rh, and can change or remove the moments, and with them the order and any gap."]}}